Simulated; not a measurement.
{"formula": "RaCrTeO6", "space_group": "C2", "property": "orbital make-up of the electronic states", "method": {"name": "r²SCAN, with Löwdin's projections of the states", "program": "our DFT code", "known_error": "In our tests on 61 crystals, our DFT code and VASP agreed within 0.05 eV on a centre and 1 point on a share nine times in ten, but another choice of orbitals often changes a share by 10 to 60% of itself, and typically moves a centre by 0.1 eV, or by 0.3 for an early metal's d and 0.7 for a metal's p."}, "notes": ["Our DFT code projects the states on free atoms' orbitals, made orthogonal by Löwdin's method, and our own script averages over energy, so counts and shares are approximate.", "A shell's centre is the mean energy of the middle 80% of its filled states, over all its element's atoms, and its marks are the means around their 10% and 90% points. Its count includes its share of the bonds, so a formally empty shell has one too.", "What a shell has below the lowest energy that is counted, as in the 2s bands of N, O and F, is left out, so its count can be short.", "Energies are from the valence-band top, and states are counted down to −12 eV, or −17 for Te 5s. A shell may have gaps between its marks, so its centre is a mean and needn't be a level. Weight in a distant band can pull a mark far out, and the centre too.", "The shares of the highest filled and the lowest empty state are means over any states that are degenerate with them. Those within 0.3 eV can differ, since a flatter band nearby can outweigh that state.", "The rest of the states lies in shells that aren't named, such as most elements' outer s, or in no orbital, as between the atoms. Most metals' empty p shells aren't projected on, so their neighbours' counts and shares take in part of that weight.", "The empty d shell of Ra is projected on for the shares, and not for the counts.", "The d shell of Ra is wide enough to take in part of the neighbours' states, so its weight in the filled states can be too high.", "These states are calculated without spin–orbit coupling, which would split Te 5p.", "The remaining notes are on the crystal's structure and ground state.", "Nearly all the compounds of Ra from which the hull is built are copies of like elements' compounds, so a missing competing phase is likelier than usual.", "r²SCAN can choose the wrong magnetic order, or give one to a crystal that really has none."], "caution": "The crystal's structure or ground state is in some doubt; see the notes after the results.", "structure": {"cell": {"a": 5.231, "b": 8.843, "c": 5.957, "beta": 91.23}, "sites": [["Ra", "2a", 0, 0, 0], ["Cr", "2b", 0, 0.6733, 0.5], ["Te", "2b", 0, 0.3316, 0.5], ["O", "4c", 0.105, 0.4995, 0.6839], ["O", "4c", 0.1962, 0.1942, 0.6844], ["O", "4c", 0.1969, 0.7973, 0.6843]], "relaxed_in": "r²SCAN", "starting_structure": "a guess, made by putting other elements into another crystal's structure, with its cell estimated from like compounds, by learned potentials and a fit to DFT's volumes"}, "values": {"filled_shells": {"Cr 3d": {"electrons_per_atom": 3.9, "centre_eV": -2.89, "lower_mark_eV": -5.8, "upper_mark_eV": -0.2}, "Te 5s": {"electrons_per_atom": 0.7, "centre_eV": -9.87, "lower_mark_eV": -10.4, "upper_mark_eV": -6.9}, "Te 5p": {"electrons_per_atom": 1.2, "centre_eV": -5.96, "lower_mark_eV": -6.4, "upper_mark_eV": -3.8}, "O 2p": {"electrons_per_atom": 5.0, "centre_eV": -3.18, "lower_mark_eV": -6.4, "upper_mark_eV": -1.5}}, "shares_within_0.3_eV_of_the_valence_band_top_percent": {"Cr 3d": 55, "O 2p": 39, "Ra 6d": 1, "Te 5p": 1, "the rest": 4}, "shares_within_0.3_eV_of_the_conduction_band_bottom_percent": {"Cr 3d": 62, "O 2p": 32, "Te 5p": 1, "Ra 6d": 1, "the rest": 4}, "shares_of_the_highest_filled_state_percent": {"Cr 3d": 52, "O 2p": 43, "the rest": 4}, "shares_of_the_lowest_empty_state_percent": {"Cr 3d": 64, "O 2p": 29, "Ra 6d": 1, "Te 5p": 1, "the rest": 4}}, "ground_state": {"method": "r²SCAN", "program": "our DFT code", "energy_above_hull_meV_per_atom": 46, "magnetic_order": "antiferromagnetic"}, "notes_on_the_results": {"notes": ["The remaining notes are on the crystal's structure and ground state.", "Without a U, the gap in r²SCAN of a compound with moments on an open d shell can be several times too narrow."]}, "run_times": {"this_property": ["Our DFT code, r²SCAN single point with density of states, 2 runs (18 atoms, 112 k-points, 768-point k-mesh for the density of states, spin-polarised): 4.3 to 9.7 min each on 16 vCPUs.", "Of these, the runs added for the analysis of the shells (methods run: r²SCAN) used 2.6 vCPU-hours.", "Of these, the runs added for the analysis of the band edges (methods run: r²SCAN) used 69 vCPU-minutes.", "A calculation may also rest on runs that weren't added for it."]}}